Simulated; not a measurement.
{"series": "Ordered monolayers: R = dodecyl; α-cristobalite SiO₂(101) with 4.9 single silanols per nm²; 2.45 molecules per nm²", "what_changes": "the head", "about": "These values are gathered from the members' own records, and the series may have further members that aren't given here. A pair of members is compared in the methods that have both. The methods disagree on it if two put it in opposite orders, each by more than any stated margin, and it's otherwise too close to tell if one is within that margin. Signs are counted likewise. A percentage is null where the mean size is within the margin. Agreement between methods doesn't show that they're right.", "quantities": [{"quantity": "the energy of the equation, per molecule, in eV", "members": [{"member": "O–H* + R–Si(OH)₃ → O–Si(OH)₂R* + H₂O", "rev-vdW-DF2": -1.56, "r²SCAN+rVV10": -1.54, "optB88-vdW": -2.04, "BEEF-vdW": -1.37}, {"member": "O–H* + R–SiMe₂(NMe₂) → O–SiMe₂R* + HNMe₂", "rev-vdW-DF2": -1.53, "r²SCAN+rVV10": -1.59, "optB88-vdW": -2.05, "BEEF-vdW": -1.5}], "agreement": {"margin": 0.1, "r²SCAN+rVV10 against rev-vdW-DF2": {"on_each_member's_sign": {"agree": 2, "disagree": 0}, "on_each_pair's_order": {"agree": 0, "disagree": 0, "too_close_to_tell": 1}, "mean_difference": -0.02, "mean_absolute_difference_as_percent_of_the_mean_size": 2.6, "mean_absolute_difference_in_changes_between_members_as_percent_of_their_mean_size": null}, "optB88-vdW against rev-vdW-DF2": {"on_each_member's_sign": {"agree": 2, "disagree": 0}, "on_each_pair's_order": {"agree": 0, "disagree": 0, "too_close_to_tell": 1}, "mean_difference": -0.5, "mean_absolute_difference_as_percent_of_the_mean_size": 32.4, "mean_absolute_difference_in_changes_between_members_as_percent_of_their_mean_size": null}, "BEEF-vdW against rev-vdW-DF2": {"on_each_member's_sign": {"agree": 2, "disagree": 0}, "on_each_pair's_order": {"agree": 0, "disagree": 0, "too_close_to_tell": 1}, "mean_difference": 0.11, "mean_absolute_difference_as_percent_of_the_mean_size": 7.1, "mean_absolute_difference_in_changes_between_members_as_percent_of_their_mean_size": null}}}, {"quantity": "the change of work function, in eV"}]}